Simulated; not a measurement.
{"series": "Pairs of an interstitial Cr with a defect on a site of Si in silicon, at the charge -1", "what_changes": "the partner", "about": "These values are gathered from the members' own records, and the series may have further members that aren't given here. A pair of members is compared in the methods that have both. The methods disagree on it if two put it in opposite orders, each by more than any stated margin, and it's otherwise too close to tell if one is within that margin. Signs are counted likewise. A percentage is null where the mean size is within the margin. Agreement between methods doesn't show that they're right.", "quantities": [{"quantity": "the relaxation volume with the Fermi level tied to the valence band's edge, in Å³", "methods_and_checks": ["Plane-wave PAW DFT, from supercells' stresses, with each method on its own lattice. Against measurements, and as a share of their mean size, HSE06 missed the volumes of 12 dopants in Si, Ge, GaAs and diamond by 20% on average, the pressure shifts of 16 levels in Si, Ge, GaAs and InP by 19%, and the traceless dipoles of 6 defects in Si and diamond by 26%, with every clear sign right. Most of those levels' shifts are largely the band's own. No other host was checked, and so no oxide or nitride."], "members": [{"member": "Au on a site of Si", "HSE06": 10.6, "DD-r²SCAN": 9.9, "r²SCAN": 8.9}, {"member": "Zn on a site of Si", "HSE06": 9.8, "DD-r²SCAN": 8.3, "r²SCAN": 7.2}], "agreement": {"margin": 0.7, "all methods": {"on_each_member's_sign": {"agree": 2, "disagree": 0}, "on_each_pair's_order": {"agree": 1, "disagree": 0}}, "DD-r²SCAN against HSE06": {"on_each_member's_sign": {"agree": 2, "disagree": 0}, "on_each_pair's_order": {"agree": 1, "disagree": 0}, "mean_difference": -1.1, "mean_absolute_difference_as_percent_of_the_mean_size": 10.8, "mean_absolute_difference_in_changes_between_members_as_percent_of_their_mean_size": 100.0}, "r²SCAN against HSE06": {"on_each_member's_sign": {"agree": 2, "disagree": 0}, "on_each_pair's_order": {"agree": 1, "disagree": 0}, "mean_difference": -2.15, "mean_absolute_difference_as_percent_of_the_mean_size": 21.1, "mean_absolute_difference_in_changes_between_members_as_percent_of_their_mean_size": 112.5}}}]}